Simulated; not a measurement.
{"series": "Single impacts of Cl on Si(100)-(2×1), with one F on each dimer atom, along the normal, aimed at point 1 of an evenly scattered sequence", "what_changes": "the impact's energy", "about": "These values are gathered from the members' own records, and the series may have further members that aren't given here. A pair of members is compared in the methods that have both. The methods disagree on it if two put it in opposite orders, each by more than any stated margin, and it's otherwise too close to tell if one is within that margin. Signs are counted likewise. A percentage is null where the mean size is within the margin. Agreement between methods doesn't show that they're right.", "quantities": [{"quantity": "the share of its energy that the projectile takes away, in %", "methods_and_checks": ["Each value is from one trajectory of a neutral atom into a slab at rest, by Born–Oppenheimer dynamics in VASP in the functional that is named. It hasn't been checked against measurements. The periodic cells are small, which can change what leaves and the damage. Such cells were tested against much larger ones with Ar, on a learned potential. Where either cell lost an atom off its top, both lost as many in about 70%. The counts of broken bonds differed by 28% of their mean. Bonds are judged by distance."], "members": [{"member": "5 eV", "note": "In r²SCAN: The Cl stays, and once relaxed lies 1.7 Å above the host's top, bonded to 1 Si (2.03 Å). Nothing leaves within 314 fs. Once relaxed, atoms of the slab that have moved by over 1 Å: 1 F (it began 1.5 Å above the host's top). The furthest move is 1.99 Å. Bonds between its remaining atoms that are broken: 1 Si–Si. New ones: 1 Si–F (1.80 Å). Its own record lists a doubt.", "r²SCAN": 0.0}, {"member": "25 eV", "note": "In r²SCAN: The Cl stays, and once relaxed lies 2.7 Å beneath the host's top, bonded to 1 Si (2.13 Å). Nothing leaves within 377 fs. Once relaxed, atoms of the slab that have moved by over 1 Å: 1 Si (it began 3.8 Å beneath the host's top). The furthest move is 2.12 Å. Bonds between its remaining atoms that are broken: 2 Si–Si. New ones: 2 Si–Si (2.74 to 2.76 Å). Its own record lists a doubt.", "r²SCAN": 0.0}]}, {"quantity": "the projectile's greatest depth beneath the host's highest atom, in Å", "methods_and_checks": ["Each value is from one trajectory of a neutral atom into a slab at rest, by Born–Oppenheimer dynamics in VASP in the functional that is named. It hasn't been checked against measurements."], "members": [{"member": "5 eV", "note": "Its own record lists a doubt.", "r²SCAN": 1.27}, {"member": "25 eV", "note": "Its own record lists a doubt.", "r²SCAN": 4.48}]}, {"quantity": "the greatest kinetic energy of any of the slab's atoms, in eV", "methods_and_checks": ["Each value is from one trajectory of a neutral atom into a slab at rest, by Born–Oppenheimer dynamics in VASP in the functional that is named. It hasn't been checked against measurements."], "members": [{"member": "5 eV", "note": "Its own record lists a doubt.", "r²SCAN": 0.55}, {"member": "25 eV", "note": "Its own record lists a doubt.", "r²SCAN": 10.36}]}, {"quantity": "the potential energy at the step with the greatest force on the projectile, in eV", "methods_and_checks": ["Single points in VASP on structures from one r²SCAN trajectory for each member, counted from the slab at rest and the projectile far away. All the methods share those structures, and what an impact leaves is partly chance, so their agreement doesn't make a jump between members a trend. No such energy has been checked against a measurement."], "members": [{"member": "5 eV", "note": "Its own record lists a doubt.", "r²SCAN": 2.36, "r²SCAN+rVV10": 2.14, "PBEsol": 1.33, "RPBE": 2.69}, {"member": "25 eV", "note": "Its own record lists a doubt.", "r²SCAN": 10.99, "r²SCAN+rVV10": 10.77, "PBEsol": 9.85, "RPBE": 11.54}], "agreement": {"margin": 0.2, "all methods": {"on_each_member's_sign": {"agree": 2, "disagree": 0}, "on_each_pair's_order": {"agree": 1, "disagree": 0}}, "r²SCAN+rVV10 against r²SCAN": {"on_each_member's_sign": {"agree": 2, "disagree": 0}, "on_each_pair's_order": {"agree": 1, "disagree": 0}, "mean_difference": -0.22, "mean_absolute_difference_as_percent_of_the_mean_size": 3.3, "mean_absolute_difference_in_changes_between_members_as_percent_of_their_mean_size": 0.0}, "PBEsol against r²SCAN": {"on_each_member's_sign": {"agree": 2, "disagree": 0}, "on_each_pair's_order": {"agree": 1, "disagree": 0}, "mean_difference": -1.09, "mean_absolute_difference_as_percent_of_the_mean_size": 16.3, "mean_absolute_difference_in_changes_between_members_as_percent_of_their_mean_size": 1.3}, "RPBE against r²SCAN": {"on_each_member's_sign": {"agree": 2, "disagree": 0}, "on_each_pair's_order": {"agree": 1, "disagree": 0}, "mean_difference": 0.44, "mean_absolute_difference_as_percent_of_the_mean_size": 6.6, "mean_absolute_difference_in_changes_between_members_as_percent_of_their_mean_size": 2.5}}}]}